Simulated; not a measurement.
{"series": "Reactions with In(CH3)3 in the gas: exchange of ligands, by its In–CH3, at a precursor's H", "what_changes": "the precursor, which may be a fragment of one or the product of its earlier exchanges, and may never have been made", "about": "These values are gathered from the members' own records, and the series may have further members that aren't given here. A pair of members is compared in the methods that have both. The methods disagree on it if two put it in opposite orders, each by more than any stated margin, and it's otherwise too close to tell if one is within that margin. Signs are counted likewise. A percentage is null where the mean size is within the margin. Agreement between methods doesn't show that they're right.", "quantities": [{"quantity": "the reaction's enthalpy at 298 K, in kJ/mol", "methods_and_checks": ["Single points in def2-TZVPD in PySCF, on ωB97X-D3(BJ) structures (or in a few cases ωB97X-V's) that the learned potential OrbMol-v2 proposed, with harmonic thermal terms. Each is one reaction of free molecules in the gas, which was listed by rule, and the pair may react faster in another way. Against measurements on small molecules, ωB97M-V missed three of our five marks. Its reaction enthalpies are off by 7 kJ/mol on average (8%) in 27 cases with no transition metal, which passed, and by 20 (24%) in 14 with one, which missed. Its 16 rates of abstraction are off threefold on average, which passed. Its 12 other rates are off twentyfold, and their changes between like cases by 106%, which missed. The worst are its only two of transition metals: Ti(NMe2)4 with NH3 is ten million times too slow, for no known reason, and Fe(CO)4 with H2, which changes spin, 20,000 times too fast. Its 20 activation energies are off by 7 kJ/mol (42%), which missed. In that order CCSD(T), which lacks that Ti case, is off by 6%, 16%, elevenfold, eightfold and 21%. Four more cases have no calculated rate. Nearly all the rates are of silanes and germanes, and none is of Mo, W, Ru, Rh or Ir, nor of an exchange between centres, a silylation, an addition to an oxo or a transfer of O."], "members": [{"member": "RhH(CO)4 + In(CH3)3 → Rh(CH3)(CO)4 + InH(CH3)2", "note": "Its own record has doubts.", "ωB97M-V": 51.8, "PW6B95-D3(BJ)": 48.9, "PBE0-D3(BJ)": 50.5, "r²SCAN-D4": 46.6}, {"member": "SiH2I2 + In(CH3)3 → SiHI2CH3 + InH(CH3)2", "note": "Its own record has doubts.", "ωB97M-V": -38.5, "PW6B95-D3(BJ)": -35.7, "PBE0-D3(BJ)": -38.4, "r²SCAN-D4": -38.1}, {"member": "SiH3N(CH3)2 + In(CH3)3 → SiH2(CH3)(N(CH3)2) + InH(CH3)2", "ωB97M-V": -28.8, "PW6B95-D3(BJ)": -26.3, "PBE0-D3(BJ)": -28.8, "r²SCAN-D4": -29.0}, {"member": "SiHCl3 + In(CH3)3 → SiCl3CH3 + InH(CH3)2", "ωB97M-V": -45.2, "PW6B95-D3(BJ)": -41.9, "PBE0-D3(BJ)": -45.0, "r²SCAN-D4": -45.3}], "agreement": {"margin": 4.0, "all methods": {"on_each_member's_sign": {"agree": 4, "disagree": 0}, "on_each_pair's_order": {"agree": 6, "disagree": 0}}, "PW6B95-D3(BJ) against ωB97M-V": {"on_each_member's_sign": {"agree": 4, "disagree": 0}, "on_each_pair's_order": {"agree": 6, "disagree": 0}, "mean_difference": 1.43, "mean_absolute_difference_as_percent_of_the_mean_size": 7.0, "mean_absolute_difference_in_changes_between_members_as_percent_of_their_mean_size": 6.3}, "PBE0-D3(BJ) against ωB97M-V": {"on_each_member's_sign": {"agree": 4, "disagree": 0}, "on_each_pair's_order": {"agree": 6, "disagree": 0}, "mean_difference": -0.25, "mean_absolute_difference_as_percent_of_the_mean_size": 1.0, "mean_absolute_difference_in_changes_between_members_as_percent_of_their_mean_size": 1.5}, "r²SCAN-D4 against ωB97M-V": {"on_each_member's_sign": {"agree": 4, "disagree": 0}, "on_each_pair's_order": {"agree": 6, "disagree": 0}, "mean_difference": -1.27, "mean_absolute_difference_as_percent_of_the_mean_size": 3.6, "mean_absolute_difference_in_changes_between_members_as_percent_of_their_mean_size": 5.6}}}, {"quantity": "the enthalpy of the fastest path's highest saddle over the free reactants at 298 K, in kJ/mol", "methods_and_checks": ["Single points in def2-TZVPD in PySCF, on ωB97X-D3(BJ) structures (or in a few cases ωB97X-V's) that the learned potential OrbMol-v2 proposed, with harmonic thermal terms. Each is one reaction of free molecules in the gas, which was listed by rule, and the pair may react faster in another way. Against measurements on small molecules, ωB97M-V missed three of our five marks. Its reaction enthalpies are off by 7 kJ/mol on average (8%) in 27 cases with no transition metal, which passed, and by 20 (24%) in 14 with one, which missed. Its 16 rates of abstraction are off threefold on average, which passed. Its 12 other rates are off twentyfold, and their changes between like cases by 106%, which missed. The worst are its only two of transition metals: Ti(NMe2)4 with NH3 is ten million times too slow, for no known reason, and Fe(CO)4 with H2, which changes spin, 20,000 times too fast. Its 20 activation energies are off by 7 kJ/mol (42%), which missed. In that order CCSD(T), which lacks that Ti case, is off by 6%, 16%, elevenfold, eightfold and 21%. Four more cases have no calculated rate. Nearly all the rates are of silanes and germanes, and none is of Mo, W, Ru, Rh or Ir, nor of an exchange between centres, a silylation, an addition to an oxo or a transfer of O."], "members": [{"member": "RhH(CO)4 + In(CH3)3 → Rh(CH3)(CO)4 + InH(CH3)2", "note": "Its own record has doubts.", "ωB97M-V": 163.3, "PW6B95-D3(BJ)": 154.6, "PBE0-D3(BJ)": 166.6, "r²SCAN-D4": 165.4}, {"member": "SiH2I2 + In(CH3)3 → SiHI2CH3 + InH(CH3)2", "note": "Its own record has doubts.", "ωB97M-V": 73.6, "PW6B95-D3(BJ)": 64.2, "PBE0-D3(BJ)": 61.0, "r²SCAN-D4": 63.7}, {"member": "SiH3N(CH3)2 + In(CH3)3 → SiH2(CH3)(N(CH3)2) + InH(CH3)2", "ωB97M-V": 84.7, "PW6B95-D3(BJ)": 77.7, "PBE0-D3(BJ)": 72.8, "r²SCAN-D4": 72.1}, {"member": "SiHCl3 + In(CH3)3 → SiCl3CH3 + InH(CH3)2", "ωB97M-V": 89.4, "PW6B95-D3(BJ)": 82.4, "PBE0-D3(BJ)": 78.8, "r²SCAN-D4": 80.0}], "agreement": {"margin": 4.0, "all methods": {"on_each_member's_sign": {"agree": 4, "disagree": 0}, "on_each_pair's_order": {"agree": 6, "disagree": 0}}, "PW6B95-D3(BJ) against ωB97M-V": {"on_each_member's_sign": {"agree": 4, "disagree": 0}, "on_each_pair's_order": {"agree": 6, "disagree": 0}, "mean_difference": -8.03, "mean_absolute_difference_as_percent_of_the_mean_size": 7.8, "mean_absolute_difference_in_changes_between_members_as_percent_of_their_mean_size": 3.3}, "PBE0-D3(BJ) against ωB97M-V": {"on_each_member's_sign": {"agree": 4, "disagree": 0}, "on_each_pair's_order": {"agree": 6, "disagree": 0}, "mean_difference": -7.95, "mean_absolute_difference_as_percent_of_the_mean_size": 9.3, "mean_absolute_difference_in_changes_between_members_as_percent_of_their_mean_size": 17.9}, "r²SCAN-D4 against ωB97M-V": {"on_each_member's_sign": {"agree": 4, "disagree": 0}, "on_each_pair's_order": {"agree": 6, "disagree": 0}, "mean_difference": -7.45, "mean_absolute_difference_as_percent_of_the_mean_size": 8.3, "mean_absolute_difference_in_changes_between_members_as_percent_of_their_mean_size": 16.3}}}]}